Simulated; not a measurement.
{"series": "Mo in conducting carbides, between the sites", "what_changes": "the host", "about": "These values are gathered from the members' own records, and the series may have further members that aren't given here. A pair of members is compared in the methods that have both. The methods disagree on it if two put it in opposite orders, each by more than any stated margin, and it's otherwise too close to tell if one is within that margin. Signs are counted likewise. A percentage is null where the mean size is within the margin. Agreement between methods doesn't show that they're right.", "quantities": [{"quantity": "the solution energy from the guest's element, in eV", "methods_and_checks": [{"for": ["Ti₂AlC", "Ti₃SiC₂", "V₂AlC", "ZrC", "NbC", "HfC", "TaC", "Ta₂AlC", "Ta₂C", "WC", "W₂C"], "about": "Calculated in the DFT code at 0 K, at r²SCAN's structures, which began from a learned potential's search. The other methods are single points. These solution energies haven't been checked against measurements."}, {"for": ["VC"], "about": "The other methods are single points. These solution energies haven't been checked against measurements."}], "members": [{"member": "Ti₂AlC", "r²SCAN": 2.23, "PBEsol": 2.28, "RPBE": 2.2, "optB86b-vdW": 2.16}, {"member": "Ti₃SiC₂", "r²SCAN": 2.09, "PBEsol": 2.27, "RPBE": 2.11, "optB86b-vdW": 2.3}, {"member": "VC"}, {"member": "V₂AlC", "note": "In its lowest form the guest has taken a host atom's site, and pushed that atom out.", "r²SCAN": 4.53, "PBEsol": 4.53, "RPBE": 4.25, "optB86b-vdW": 4.3}, {"member": "ZrC", "r²SCAN": 8.32, "PBEsol": 8.69, "RPBE": 8.21, "optB86b-vdW": 8.61}, {"member": "NbC", "note": "Its own record lists a doubt.", "r²SCAN": 9.34, "PBEsol": 9.59, "RPBE": 9.08, "optB86b-vdW": 9.39}, {"member": "HfC", "r²SCAN": 9.76, "PBEsol": 9.97, "RPBE": 9.38, "optB86b-vdW": 9.84}, {"member": "TaC", "r²SCAN": 10.8, "PBEsol": 10.85, "RPBE": 10.39, "optB86b-vdW": 10.63}, {"member": "Ta₂AlC", "r²SCAN": 2.72, "PBEsol": 2.79, "RPBE": 2.67, "optB86b-vdW": 2.69}, {"member": "Ta₂C", "r²SCAN": 7.65, "PBEsol": 7.24, "RPBE": 7.18, "optB86b-vdW": 7.2}, {"member": "WC", "r²SCAN": 11.41, "PBEsol": 11.0, "RPBE": 10.89, "optB86b-vdW": 11.01}, {"member": "W₂C", "r²SCAN": 5.87, "PBEsol": 5.82, "RPBE": 5.78, "optB86b-vdW": 5.62}]}, {"quantity": "the migration barrier as an interstitial, along the easiest direction, in eV", "methods_and_checks": [{"for": ["Ti₂AlC", "Ti₃SiC₂", "V₂AlC", "ZrC", "NbC", "HfC", "TaC", "Ta₂AlC", "Ta₂C", "WC", "W₂C"], "about": "Calculated in the DFT code at 0 K, at r²SCAN's structures, which began from a learned potential's search. The other methods are single points. Interstitials' barriers in compounds haven't been checked against measurements."}, {"for": ["VC"], "about": "The other methods are single points. Interstitials' barriers in compounds haven't been checked against measurements."}], "members": [{"member": "Ti₂AlC", "r²SCAN": 0.82, "PBEsol": 0.78, "RPBE": 0.73, "optB86b-vdW": 0.76}, {"member": "Ti₃SiC₂", "r²SCAN": 0.54, "PBEsol": 0.61, "RPBE": 0.56, "optB86b-vdW": 0.64}, {"member": "VC"}, {"member": "V₂AlC", "note": "In its lowest form the guest has taken a host atom's site, and pushed that atom out.", "r²SCAN": 0.89, "PBEsol": 0.79, "RPBE": 0.74, "optB86b-vdW": 0.76}, {"member": "ZrC", "r²SCAN": 1.01, "PBEsol": 0.68, "RPBE": 0.78, "optB86b-vdW": 0.71}, {"member": "NbC", "note": "Its own record lists a doubt.", "r²SCAN": 0.31, "PBEsol": 0.27, "RPBE": 0.3, "optB86b-vdW": 0.27}, {"member": "HfC", "r²SCAN": 0.91, "PBEsol": 0.66, "RPBE": 0.78, "optB86b-vdW": 0.69}, {"member": "TaC", "r²SCAN": 0.53, "PBEsol": 0.52, "RPBE": 0.52, "optB86b-vdW": 0.53}, {"member": "Ta₂AlC", "r²SCAN": 1.18, "PBEsol": 0.99, "RPBE": 0.97, "optB86b-vdW": 0.99}, {"member": "Ta₂C", "r²SCAN": 2.76, "PBEsol": 2.81, "RPBE": 2.73, "optB86b-vdW": 2.72}, {"member": "WC", "r²SCAN": 2.1, "PBEsol": 2.43, "RPBE": 2.04, "optB86b-vdW": 2.15}, {"member": "W₂C", "r²SCAN": 0.87, "PBEsol": 0.96, "RPBE": 0.83, "optB86b-vdW": 0.89}]}]}